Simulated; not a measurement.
{"formula": "LaRhPtSb2", "space_group": "P4/nmm", "property": "magnetic ground state among collinear orders", "method": {"name": "r²SCAN", "program": "dft", "known_error": "On metals with no moment on V to Ni or in an f shell in our tests, it told rightly whether a magnet has a net moment or is an antiferromagnet in 4 of 7, gave moments to 7 of 18 that have no magnetic order, and made weak magnets' moments several times too large. Its competing phases and elements may have used any of our builds. Put on one zero, their energies agreed within 0.13 meV per atom in nine of ten, but about one magnetic run in fifty ended in another state."}, "notes": ["The moments are spins alone, and a site's is that within a sphere whose radius is about 0.4 of its atom's shortest bond.", "The values with spin–orbit coupling rest on a further run, with no atom moved and the spins started along c. All the others leave it out.", "The magnetic orders were compared without spin–orbit coupling, which is strong on Rh, and can change which is lowest."], "caution": "Some of these results are doubtful; see the notes after them.", "structure": {"origin_choice": 2, "cell": {"a": 4.573, "c": 10.756}, "sites": [["La", "2c", 0.25, 0.25, 0.2369], ["Pt", "2c", 0.25, 0.25, 0.6307], ["Rh", "2a", 0.75, 0.25, 0], ["Sb", "2b", 0.75, 0.25, 0.5], ["Sb", "2c", 0.25, 0.25, 0.874]], "relaxed_in": "r²SCAN", "starting_structure": "a guess, made by putting other elements into a known structure and scaling its cell"}, "values": {"magnetic_order": "antiferromagnetic", "kind_of_order_is_decided_in_this_method": false, "net_moment_μB_per_formula_unit": 0.0, "site_moments_μB": {"Rh": [0.43, -0.43]}, "with_spin_orbit": {"sizes_of_spin_moments_μB": {"Rh": 0.45}}, "without_it_on_the_same_k_points": {"sizes_of_spin_moments_μB": {"Rh": 0.46}}, "list_of_orders": [{"order": "parallel spins", "energy_meV_per_magnetic_atom": 0}, {"order": "the ground state's order (spins opposed in none of the Rh–Rh pairs at 3.23 Å and all at 10.76 Å)", "energy_meV_per_magnetic_atom": 0.0}, {"order": "spins opposed in half of the Rh–Rh pairs at 3.23 Å and none at 10.76 Å (0.2 μB on Rh)", "energy_meV_per_magnetic_atom": 18.2}, {"order": "no moments", "energy_meV_per_magnetic_atom": 18.3}]}, "ground_state": {"method": "r²SCAN", "program": "dft", "energy_above_hull_meV_per_atom": 64}, "notes_on_the_results": {"notes": ["By their coarse meshes of k-points, the list's energies can be several meV off.", "The magnetic order is undecided, since the lowest states are too close to rank with confidence. One of them has a net moment of 0.4 μB per formula unit, and the values are for another. Spins are parallel out to 10.23 Å, and opposed in all of the Rh–Rh pairs at 10.76 Å and in all at 11.23 Å. The spins form alternating (001) layers, 10.8 Å apart. DFT often gives a metal weak moments that the real one lacks, so this one's may not be real.", "This is the lowest state found from ten collinear starts. The list's distances and energies, per Rh, are from rougher runs with fewer k-points, on the structure relaxed from parallel spins. With the full k-points, and relaxed only where that promised a gain, this state lies 0.8 meV per Rh below parallel spins. Relaxing this order promised next to no gain, so its structure is the one to which the parallel start relaxed. The list leaves out further states, from +18.6 up."]}}